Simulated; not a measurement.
{"property": "nucleation of a metal on a surface: a small cluster", "metal": "Rh", "atoms": 2, "substrate": "bare bixbyite In₂O₃(111)", "series": ["Rh clusters on bare bixbyite In₂O₃(111), by the number of atoms", "Clusters of 2 atoms on bare bixbyite In₂O₃(111), by the metal", "Clusters of 2 Rh atoms, by the substrate"], "slab": "The slab was cut from the bulk crystal, with 3 trilayers, of which the lowest is held. Its back is bare and relaxed. Its cell has 120 atoms. A metal can give electrons to this oxide's low empty band. Its energies would then depend more on the cell, the k-mesh and any self-trapping, which weren't tested here.", "method": "Plane-wave PAW DFT, with a dipole correction, a 2×2 k-mesh and 0.03 eV of Gaussian smearing, from which the energies are extrapolated to none. r²SCAN+rVV10 (cutoff 570 eV) chose the structures. PBEsol (510 eV) and rev-vdW-DF2 (510 eV) relaxed those again wherever they give a value, with no wider search. All are on r²SCAN+rVV10's lattice. HSE06+D3(BJ) (510 eV) gives single points on r²SCAN+rVV10's structures. In the DFT code each final energy had a search for lower electronic states with collinear spins, which doesn't try every magnetic order. There is no spin–orbit, zero-point or thermal term, and no vibrations were calculated. The free atom is in each method's lowest state, which needn't be the real atom's.", "search": "The learned potentials PET-MAD-S v1.6.0 and PET-OMat-S v1.0.0 (with D3) and a third one relaxed 486 random, grown and altered starts, some of them as deep as the lone adatom, and any that split or came within 4.3 Å of its periodic image was dropped. r²SCAN+rVV10 at 450 eV on a 1×1 k-mesh shifted off Γ began to relax 15 of their low structures, and went on with 7, of which 2 had the full settings. A potential also chose some of the relaxations' steps, but every structure here ends on DFT's own forces (at most 0.06 eV/Å, or 0.08 in the other relaxed methods). The lone adatom was relaxed from a structure that another search had found.", "definitions": "On the learned potentials most of this metal's clusters break bonds of this surface, so flat and heaped ones aren't compared. The energies are of the lowest structure that was met by relaxing clusters onto the surface, and include any reaction, so the binding against free atoms is only a lower bound. A positive binding is a gain.", "known_errors": "This method missed our own marks against measurements. In r²SCAN+rVV10, dimers' binding on metals had a median error of 47% (0.09 eV; always guessing the measured median gives 34%), too strong in 6 of 14, with the right sign in 10 of 11 changes over 0.1 eV. Lone atoms' binding, nearly all on metals, had a median error of 26% (0.53 eV; always guessing the measured median gives 15%), too strong in 21 of 26, with the right sign in 48 of 62 changes over 0.1 eV. Whether the flat cluster of six is the lower gave the observed wetting in 50 of 59 pairs, and wrongly said 'wets' in 9 and 'does not wet' in 0, while guessing that metals alone are wetted gets 50. No nitride, silica or passivated face was among these. A search of twice the effort from another seed, on 5 random pairs of this sort, ended over 0.1 eV lower for 3 of 10 structures and as much higher for 1 (by at most 0.6 eV, or 4% of that one's binding against free atoms).", "doubts": ["Some of these results are doubtful; see the notes after them."], "energies_eV": {"binding per atom, against lone adatoms": {"r²SCAN+rVV10": -0.92, "PBEsol": -0.94, "rev-vdW-DF2": -0.88}, "energy per atom over the bulk metal": {"r²SCAN+rVV10": 2.2, "PBEsol": 1.91, "rev-vdW-DF2": 1.52}, "binding per atom, against free atoms": {"r²SCAN+rVV10": 3.59, "PBEsol": 4.77, "rev-vdW-DF2": 4.59}}, "agreement_on_the_sign": {"binding per atom, against lone adatoms": "all 3 methods agree"}, "structures_in_r²SCAN+rVV10": {"surface_cell_ang": [[14.32, 0.0], [-7.16, 12.4]], "lowest": {"shape": "a line", "distances_between_neighbours_ang": [3.22], "each_atom's_nearest_in_the_slab_ang": ["O 2.04, O 2.04, O 2.04, O 2.07, O 2.07, O 2.16", "O 2.02, O 2.03, O 2.10, O 2.11, O 2.13, O 2.14"], "heights_over_the_clean_slab's_highest_atom_but_H_ang": [-1.12, -1.37], "slab_bonds_parted": {"In–In": 6, "In–O": 6}, "largest_move_of_a_slab_atom_but_H_ang": 2.49, "bader_charge_e": 2.61, "atoms'_Hirshfeld_moments_muB": [0.0, 0.0], "moment_of_the_cell_muB": 0.0, "highest_filled_and_lowest_empty_level_on_the_mesh_from_the_vacuum_eV": [-4.06, -3.97], "binding_within_the_cluster_lifted_off_and_frozen_eV": 1.1, "binding_of_that_frozen_cluster_to_the_slab_eV": 6.07, "distance_to_its_periodic_image_ang": 11.1, "atoms_from_its_middle_ang": ["Rh -1.60 0.10 0.13", "Rh 1.60 -0.10 -0.13"], "nearest_slab_atoms_ang": ["O 1.56 -2.05 -0.65", "O -0.01 0.86 -0.89", "O -1.68 -1.71 -0.81", "O -3.14 1.04 -0.83", "O -3.18 -0.69 1.22", "O -1.56 1.89 1.17", "O 2.32 0.12 -2.09", "O 3.42 -0.71 0.75", "O 0.07 -0.74 1.21", "O 1.96 1.79 0.82", "In 2.13 0.27 2.58", "In -1.89 0.30 2.91", "In 0.15 2.78 0.20", "In -0.20 -2.79 0.30", "In 1.96 -1.96 -2.76", "In 0.44 0.93 -2.98", "In -4.88 0.34 0.25", "In 3.71 -2.65 -0.04", "In -3.45 -2.70 0.14", "In -3.18 3.08 0.11"]}}, "states_in_HSE06+D3(BJ)": {"lowest": {"moment_of_the_cell_muB": 0.0, "highest_filled_and_lowest_empty_level_on_the_mesh_from_the_vacuum_eV": [-3.82, -3.71]}, "clean slab": {"band_edges_from_the_vacuum_on_a_3x3_mesh_through_Gamma_eV": [-7.18, -4.8]}}, "lone_adatom": {"binding_against_the_free_atom_eV": {"r²SCAN+rVV10": 4.51, "PBEsol": 5.7, "rev-vdW-DF2": 5.47, "HSE06+D3(BJ)": 3.82}, "in_r²SCAN+rVV10": {"each_atom's_nearest_in_the_slab_ang": ["O 2.05, O 2.05, O 2.05, O 2.07, O 2.07, O 2.07"], "heights_over_the_clean_slab's_highest_atom_but_H_ang": [-1.17], "slab_bonds_parted": {"In–In": 3, "In–O": 3}, "largest_move_of_a_slab_atom_but_H_ang": 2.39, "bader_charge_e": 1.33, "atoms'_Hirshfeld_moments_muB": [0.0], "moment_of_the_cell_muB": 0.0, "work_function_eV": 4.16}}, "free_atom's_unpaired_electrons": {"r²SCAN+rVV10": 3.0, "PBEsol": 3.0, "rev-vdW-DF2": 3.0, "HSE06+D3(BJ)": 3.0}, "bulk_metal_cohesive_energy_eV": {"r²SCAN+rVV10": 5.79, "PBEsol": 6.67, "rev-vdW-DF2": 6.11}, "clean_slab_in_r²SCAN+rVV10": {"band_edges_from_the_vacuum_on_a_3x3_mesh_through_Gamma_eV": [-6.5, -5.1]}, "notes_on_the_results": {"doubts": ["The lone adatom lies 1.2 Å below the slab's highest atom but H, and so in the surface or a hollow of it.", "An atom of the lowest cluster lies 1.4 Å below the slab's highest atom but H, and so in the surface or a hollow of it.", "The cluster that the energies use lies wholly beneath the slab's top layer, so they say nothing of how the metal binds to this surface or wets it.", "No energy in HSE06+D3(BJ) is given that would use r²SCAN+rVV10's lowest cluster of 2. ", "On the learned potentials, bonds of the slab parted under 56% of the clusters of four that were let down on it. Such structures are many, so a lower one may well have been missed, for the lone adatom too.", "The program questioned the state or energy of the lowest cluster in HSE06+D3(BJ) (gap_may_close)."]}, "run_times": ["relaxations with a learned potential, and not DFT, 3 runs (121 to 122 atoms): 4 to 13 s each on one shared H100.", "search for a cluster's structures on the learned potential PET-MAD-S v1.6.0, 2 runs (121 to 122 atoms): 524 to 1,414 s each on 8 vCPUs (AMD EPYC).", "search for a cluster's structures on the learned potential PET-OMat-S v1.0.0, 2 runs (121 to 122 atoms): 305 to 433 s each on 8 vCPUs (Intel Xeon).", "r²SCAN+rVV10 points of a first look at a cluster, in the DFT code, 7 runs (121 to 122 atoms): 257 to 1,610 s each on 8 vCPUs (AMD EPYC, AMD EPYC 9755, Intel Xeon).", "r²SCAN+rVV10 points of a first look at a cluster (first steps chosen on PET-MAD-S v1.6.0, corrected to them), in the DFT code, 7 runs (121 to 122 atoms): 362 to 1,096 s each on 8 vCPUs (AMD EPYC, Intel Xeon).", "r²SCAN+rVV10 points of a first look at a cluster (first steps chosen on PET-OMat-S v1.0.0, corrected to them), in the DFT code, 2 runs (121 to 122 atoms): 401 to 1,623 s each on 8 vCPUs (AMD EPYC 9755, Intel Xeon).", "r²SCAN+rVV10 points that relax a cluster (first steps chosen on PET-MAD-S v1.6.0, corrected to them), in the DFT code, 3 runs (122 atoms): 292 to 361 s each on 8 vCPUs (AMD EPYC 9755, Intel Xeon).", "r²SCAN+rVV10 points that relax a cluster, in the DFT code, 3 runs (121 to 122 atoms): 170 to 211 s each on 8 vCPUs (AMD EPYC, AMD EPYC 9755, Intel Xeon).", "r²SCAN+rVV10 points that relax a cluster, with the search for lower states (first steps chosen on PET-MAD-S v1.6.0, corrected to them), in the DFT code (122 atoms): 1,808 s on 16 vCPUs (AMD EPYC 9755).", "search for a cluster's structures at the lone adatom's depth, on the learned potential PET-MAD-S v1.6.0, 2 runs (122 atoms): 426 to 524 s each on 16 vCPUs (AMD EPYC).", "search for a cluster's structures at the lone adatom's depth, on the learned potential PET-OMat-S v1.0.0, 2 runs (122 atoms): 227 to 265 s each on 16 vCPUs (AMD EPYC).", "r²SCAN+rVV10 points of a first look at a cluster (first steps chosen on PET-MAD-S v1.6.0, corrected to them), in the DFT code, 4 runs (122 atoms): 24 to 33 s each on one H100.", "r²SCAN+rVV10 points of a first look at a cluster (first steps chosen on PET-OMat-S v1.0.0, corrected to them), in the DFT code, 2 runs (122 atoms): 33 to 46 s each on one H100.", "r²SCAN+rVV10 points that relax a cluster (first steps chosen on PET-MAD-S v1.6.0, corrected to them), in the DFT code (122 atoms): 40 s on one H100.", "r²SCAN+rVV10 points that relax a cluster, with the search for lower states (first steps chosen on PET-OMat-S v1.0.0, corrected to them), in the DFT code (122 atoms): 54 s on one H100.", "PBEsol points that relax a cluster, with the search for lower states (first steps chosen on PET-OMat-S v1.0.0, corrected to them), in the DFT code (122 atoms): 30 s on one H100.", "rev-vdW-DF2 points that relax a cluster, with the search for lower states (first steps chosen on PET-OMat-S v1.0.0, corrected to them), in the DFT code (122 atoms): 34 s on one H100.", "HSE06+D3(BJ) single point of a cluster on its slab, with the search for lower states, in the DFT code, 2 runs (121 to 122 atoms): 101 to 104 s each on one H100.", "r²SCAN+rVV10 single points of a cluster lifted off its slab, with the search for lower states, in the DFT code (2 atoms): 29 s on one H100.", "r²SCAN+rVV10 relaxation of a clean slab (120 atoms): 745 s on 16 vCPUs (AMD EPYC 9755).", "test of whether clusters break a slab's bonds, on the learned potential PET-MAD-S v1.6.0 (124 atoms): 223 s on 4 vCPUs (Intel Xeon).", "test of whether clusters break a slab's bonds, on the learned potential PET-OMat-S v1.0.0 (124 atoms): 144 s on 4 vCPUs (Intel Xeon).", "drawing of a cluster's random starts, 5 runs (121 to 123 atoms): 2 to 3 s each on 4 vCPUs (AMD EPYC, Intel Xeon).", "r²SCAN+rVV10 points that relax a cluster (first steps chosen on PET-OMat-S v1.0.0, corrected to them), in the DFT code (121 atoms): 317 s on 8 vCPUs (AMD EPYC).", "r²SCAN+rVV10 points that relax a cluster, with the search for lower states, in the DFT code, 2 runs (121 atoms): 1,872 to 3,590 s each on 16 vCPUs (Intel Xeon 6975P-C, Intel Xeon Platinum 8488C).", "PBEsol relaxation of a clean slab, 2 runs (120 atoms): 39 to 640 s each on 16 vCPUs (AMD EPYC, Intel Xeon).", "PBEsol points that relax a cluster, with the search for lower states, in the DFT code (121 atoms): 401 s on 16 vCPUs (AMD EPYC).", "rev-vdW-DF2 relaxation of a clean slab, 2 runs (120 atoms): 103 to 261 s each on 16 vCPUs (AMD EPYC, Intel Xeon).", "rev-vdW-DF2 points that relax a cluster, with the search for lower states, in the DFT code (121 atoms): 1,065 s on 16 vCPUs (Intel Xeon).", "HSE06+D3(BJ) single point of a cluster on its slab, with the search for lower states, in the DFT code (121 atoms): 3,518 s on 32 vCPUs (AMD EPYC).", "r²SCAN+rVV10 points that relax a cluster, with the search for lower states, in the DFT code (121 atoms): 29 s on one H100.", "PBEsol points that relax a cluster, with the search for lower states, in the DFT code (121 atoms): 21 s on one H100.", "rev-vdW-DF2 points that relax a cluster, with the search for lower states, in the DFT code (121 atoms): 29 s on one H100.", "r²SCAN+rVV10 single point of a clean slab, with the search for lower states, in the DFT code (120 atoms): 225 s on 16 vCPUs (AMD EPYC).", "r²SCAN+rVV10 states of a free atom in the DFT code (1 atoms): 56 s on 8 vCPUs (AMD EPYC).", "r²SCAN+rVV10 relaxation of a bulk metal in the DFT code (1 atoms): 12 s on 8 vCPUs (AMD EPYC).", "r²SCAN+rVV10 single point of a clean slab, for its band edges, in the DFT code (120 atoms): 33 s on 32 vCPUs (AMD EPYC).", "PBEsol single point of a clean slab, with the search for lower states, in the DFT code (120 atoms): 249 s on 16 vCPUs (Intel Xeon 6975P-C).", "PBEsol states of a free atom in the DFT code (1 atoms): 18 s on 8 vCPUs (AMD EPYC).", "PBEsol relaxation of a bulk metal in the DFT code (1 atoms): 8 s on 8 vCPUs (AMD EPYC).", "rev-vdW-DF2 single point of a clean slab, with the search for lower states, in the DFT code (120 atoms): 457 s on 16 vCPUs (Intel Xeon).", "rev-vdW-DF2 states of a free atom in the DFT code (1 atoms): 38 s on 8 vCPUs (AMD EPYC).", "rev-vdW-DF2 relaxation of a bulk metal in the DFT code (1 atoms): 8 s on 8 vCPUs (AMD EPYC).", "HSE06+D3(BJ) single point of a clean slab, with the search for lower states, in the DFT code (120 atoms): 1,330 s on 32 vCPUs (AMD EPYC).", "HSE06+D3(BJ) states of a free atom in the DFT code (1 atoms): 57 s on 8 vCPUs (AMD EPYC).", "HSE06+D3(BJ) single point of a clean slab, for its band edges, in the DFT code (120 atoms): 522 s on 32 vCPUs (AMD EPYC 9755)."]}